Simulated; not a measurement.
{"formula": "Mn3Rh5", "space_group": "Amm2", "property": "magnetic ground state among collinear orders", "method": {"name": "r²SCAN", "program": "dft", "known_error": "On metals of V to Ni other than oxides and halides in our tests, it told rightly whether a magnet has a net moment or is an antiferromagnet in 82 of 96, made strong magnets' net moments 14% too large on average, and gave moments to 13 of 22 that have no magnetic order. Its competing phases and elements may have used any of our builds. Put on one zero, their energies agreed within 0.13 meV per atom in nine of ten, but about one magnetic run in fifty ended in another state."}, "notes": ["The moments are spins alone, and a site's is that within a sphere whose radius is about 0.4 of its atom's shortest bond.", "A label such as Mn1 counts that element's sites, in the structure's order.", "The polarisation is averaged over about 0.1 eV.", "Moments that are too large can reverse the polarisation's sign, as they do in iron.", "In our tests r²SCAN made most magnetic metals' net moments too large, a few by over half. A weak moment can be several times too large, and even a large one may not be real.", "r²SCAN's large moments on Mn made several metals' volumes over 5% too large in our tests."], "caution": "Some of these results are doubtful; see the notes after them.", "values": {"magnetic_order": "ferrimagnetic", "kind_of_order_is_decided_in_this_method": true, "net_moment_μB_per_formula_unit": 3.3, "magnetisation_T": 0.35, "site_moments_μB": {"Mn1": 3.75, "Mn2": -3.78, "Mn3": 3.74, "Rh1": -0.24, "Rh2": -0.07}, "spin_polarisation_at_fermi_level_percent": 34, "list_of_orders": [{"order": "the ground state's order (spins opposed in all of the Mn1–Mn2 pairs at 2.79 Å, none of the Mn1–Mn3 pairs at 3.56 Å and all of the Mn1–Mn2 pairs at 4.53 Å)", "energy_meV_per_magnetic_atom": -175}, {"order": "spins opposed in half of the Mn1–Mn2 pairs at 2.79 Å, all of the Mn1–Mn3 pairs at 3.56 Å and all of the Mn1–Mn2 pairs at 4.53 Å", "energy_meV_per_magnetic_atom": -174}, {"order": "spins opposed in half of the Mn1–Mn2 pairs at 2.79 Å, half of the Mn1–Mn3 pairs at 3.56 Å and all of the Mn1–Mn2 pairs at 4.53 Å", "energy_meV_per_magnetic_atom": -167}, {"order": "parallel spins", "energy_meV_per_magnetic_atom": 0}]}, "structure": {"cell": {"a": 4.328, "b": 5.498, "c": 9.262}, "sites": [["Mn", "2a", 0, 0, 0.004], ["Mn", "2a", 0, 0, 0.5], ["Mn", "2b", 0.5, 0, 0.6792], ["Rh", "2b", 0.5, 0, 0.1762], ["Rh", "4d", 0, 0.2495, 0.7523], ["Rh", "4e", 0.5, 0.2508, 0.4271]], "relaxed_in": "r²SCAN", "starting_structure": "a guess, made by putting other elements into another crystal's structure, and relaxing or resizing it with learned potentials"}, "ground_state": {"method": "r²SCAN", "program": "dft", "energy_above_hull_meV_per_atom": 40}, "notes_on_the_results": {"notes": ["By their coarse meshes of k-points, the list's energies can be several meV off.", "Spins are opposed in all of the Mn2–Mn3 pairs at 2.73 Å and in all of the Mn1–Mn2 pairs at 2.75 Å.", "This is the lowest state found from 18 collinear starts. The list's distances and energies, per Mn, are from rougher runs with fewer k-points, on the structure relaxed from parallel spins. With the two compared states relaxed and with the full k-points, this state lies 208 meV per Mn below parallel spins. The list leaves out further states, from −164 up."]}}